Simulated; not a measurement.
{"title": "Ordered monolayers of R–OH (R = 1H,1H,2H,2H-perfluorodecyl) on bare monoclinic ZrO₂(-111)", "method": "Plane-wave PAW DFT in VASP 6.6.1, at 0 K with no vibrations. rev-vdW-DF2 relaxed the structures, and r²SCAN+rVV10, optB88-vdW and BEEF-vdW are single points on those. The three vdW-DFs use VASP's recommended PAW datasets at 500 eV, and r²SCAN+rVV10 harder ones at 600 eV. The single points have real-space projectors, a dipole correction and on a metal a finer mesh of k-points than the relaxations. Smearing is Gaussian, of 0.15 eV on a metal and otherwise 0.03, and energies are extrapolated to none. At each density, rigid molecules with extended chains were packed from random starts, the learned potential PET-MAD-S with D3 relaxed and varied the best of those, and DFT relaxed the lowest few. The free molecule is the lowest of up to four conformers, with its chain extended. A second search on the potential began from the lowest arrangements of the heads and their protons that it had found with ethyl tails.", "known_errors": "This kind of calculation missed our marks against measured monolayers, each of which was compared at its measured density, or else at the one with the lowest energy per molecule. For 33 layers the change of work function was off by 0.5 to 0.6 eV (69 to 87%, by the functional), mostly too negative, which is about as poor as guessing one value. Only 8 of those were measured from a clean face, and there rev-vdW-DF2 was off by 0.4 eV (56%). The tilts of 22 were off by 23° (109%), mostly too large. The thicknesses of 13 were off by 18%, and the densities of 18 by 19%, both mostly too small. The energies are unchecked. A second, harder search of 55 random layers found a packing over 0.1 eV lower for 3 of them, by up to 0.3 eV (16%). It moved their changes of work function, which depend strongly on the packing, by about 0.14 eV (12%) on average, and by up to 1.6 eV. Finer k-points moved 16 layers' energies by at most 0.02 eV (0.3% on average). The layer is a perfect crystal with at most three molecules in its cell, on a flat face. So small a cell can space the heads unevenly, which overstates a layer's crowding. A real layer has disordered chains, domains and pinholes, and may rebuild the face, as thiolates do on Cu, Ag and Au by binding adatoms. The search started from the stated form of the head, with acidic protons free to move, so another form may be lower. No barrier to forming the layer, or to its falling apart, was calculated. The energies leave out the entropy that a gas loses on binding, and any solvent, so they don't by themselves say which density forms. ", "face": {"name": "bare monoclinic ZrO₂(-111)", "made": "The slab was cut from the bulk crystal, with 3 trilayers, of which the lowest is held. Its back is bare and relaxed. It keeps the lattice constants of r²SCAN+rVV10, and was relaxed again in each layer's own cell."}, "molecule": {"formula": "C₁₀H₅F₁₇O", "smiles": "OCCC(F)(F)C(F)(F)C(F)(F)C(F)(F)C(F)(F)C(F)(F)C(F)(F)C(F)(F)F", "R": "1H,1H,2H,2H-perfluorodecyl"}, "equation": "R–OH → RO* + H*", "notation": "* marks what is on the face, and a negative energy is downhill from the clean face and the gas. The H* is on one of the face's anions. A tilt is from the face's normal, and the thickness runs from the clean face's highest atom to each molecule's highest, both other than H, and is averaged over the cell's molecules. The change of work function is that of the vacuum level over the face, against that under the slab. It leaves out band bending.", "layers": [{"molecules_per_nm²": 3.38, "area_per_molecule_Å²": 29.6, "molecules_in_the_cell": 3, "k_points": "2×2", "energy_of_the_equation_per_molecule_eV": {"rev-vdW-DF2": -1.91, "r²SCAN+rVV10": -2.28, "optB88-vdW": -2.48, "BEEF-vdW": -1.72}, "energy_per_area_in_rev-vdW-DF2_eV_per_nm²": -6.5, "change_of_work_function_eV": {"rev-vdW-DF2": 0.01, "r²SCAN+rVV10": 0.06, "optB88-vdW": 0.02, "BEEF-vdW": 0.1}, "tilt_of_each_tail_degrees": [39, 36, 30], "thickness_Å": 12.3, "gauche_bonds_within_the_cell's_tails": 0, "each_molecule's_bonds_to_the_face_Å": ["O–Zr 2.17, O–Zr 2.49", "O–Zr 2.14", "O–Zr 2.33"], "packings_relaxed_with_the_potential": 478, "DFT's_other_packings_above_it_eV_per_molecule": [0.01, 0.1], "notes_on_the_results": {"doubts": ["Protons moved as it relaxed. In each cell the molecules have given 2 to the face, where by the equation they give 3. The values are of the relaxed structure."]}}, {"molecules_per_nm²": 2.25, "area_per_molecule_Å²": 44.3, "molecules_in_the_cell": 1, "k_points": "3×3", "energy_of_the_equation_per_molecule_eV": {"rev-vdW-DF2": -2.14, "r²SCAN+rVV10": -2.5, "optB88-vdW": -2.68, "BEEF-vdW": -1.86}, "energy_per_area_in_rev-vdW-DF2_eV_per_nm²": -4.8, "change_of_work_function_eV": {"rev-vdW-DF2": -1.01, "r²SCAN+rVV10": -1.0, "optB88-vdW": -1.02, "BEEF-vdW": -0.94}, "tilt_of_each_tail_degrees": [56], "thickness_Å": 9.3, "gauche_bonds_within_the_cell's_tails": 0, "each_molecule's_bonds_to_the_face_Å": ["O–Zr 2.16, O–Zr 2.52, F–Zr 2.76"], "packings_relaxed_with_the_potential": 217, "DFT's_other_packings_above_it_eV_per_molecule": [0.01, 0.14]}], "between_the_densities": {"molecules_per_nm²_with_the_lowest_energy_per_molecule": {"rev-vdW-DF2": 2.25, "r²SCAN+rVV10": 2.25, "optB88-vdW": 2.25, "BEEF-vdW": 2.25}, "one_density_is_within_0.05_eV_of_the_lowest_in_every_method": true, "energy_of_each_added_molecule_eV": {"from 2.25 to 3.38 per nm²": {"rev-vdW-DF2": -1.5, "r²SCAN+rVV10": -1.8, "optB88-vdW": -2.1, "BEEF-vdW": -1.4}}, "note": "An added molecule's energy is a small difference between two layers, which magnifies their errors several times."}, "structure_of_one_layer": {"molecules_per_nm²": 3.38, "cell_Å": [[-4.981, 11.115, 0.0], [-6.32, -3.705, 0.0], [0.0, 0.0, 42.0]], "atoms_Å": ["O -9.62 6.94 1.00 held", "O -1.29 0.44 1.45 held", "O -6.86 7.94 1.54 held", "Zr -8.09 6.05 1.90 held", "O -3.74 0.66 1.93 held", "Zr -2.49 -1.11 2.15 held", "Zr -5.66 0.13 2.43 held", "O -4.52 -1.68 2.14 held", "Zr -5.73 -3.35 2.43 held", "O -5.42 9.55 2.95 held", "O -6.21 5.96 3.15 held", "O -9.03 6.80 3.50 held", "O -2.54 -0.74 4.15", "O -5.28 0.20 4.51", "O -6.07 -3.40 4.75", "Zr -5.74 9.47 5.07", "O -7.05 7.88 5.20", "Zr -5.93 6.03 5.34", "Zr -9.01 7.28 5.51", "O -7.87 5.43 5.61", "Zr -3.52 0.16 5.77", "O -4.51 -1.82 6.08", "O -4.68 1.97 6.29", "O -1.76 -0.78 6.68", "O -5.88 6.58 7.40", "O -8.65 7.40 7.65", "O -3.85 0.06 7.90", "Zr -4.77 -1.92 8.24", "O -6.08 -3.48 8.55", "Zr -4.28 2.03 8.58", "Zr -1.74 -0.39 8.64", "O -5.49 8.93 9.07", "Zr -6.98 7.28 9.01", "O -7.80 5.27 8.96", "O -7.98 9.21 9.37", "O -5.88 -0.98 9.94", "O -3.97 3.23 1.00 held", "O -6.94 4.15 1.45 held", "O -7.53 0.53 1.54 held", "Zr -2.44 2.35 1.90 held", "O -9.39 4.36 1.93 held", "Zr -8.14 2.60 2.15 held", "Zr -4.99 7.54 2.43 held", "O -3.85 5.73 2.14 held", "Zr -5.06 4.06 2.43 held", "O -6.09 2.14 2.95 held", "O -6.88 -1.45 3.15 held", "O -3.38 3.10 3.50 held", "O -8.22 2.97 4.15", "O -4.59 7.62 4.54", "O -5.41 4.03 4.75", "Zr -6.44 2.07 5.07", "O -7.72 0.46 5.25", "Zr -6.59 -1.41 5.29", "Zr -3.38 3.56 5.51", "O -2.22 1.72 5.59", "Zr -9.16 3.85 5.83", "O -3.87 5.58 6.13", "O -10.31 5.69 6.36", "O -7.44 2.94 6.67", "O -6.54 -0.97 7.34", "O -3.05 3.59 7.67", "O -9.54 3.73 7.98", "Zr -4.18 5.48 8.28", "O -5.40 3.86 8.58", "Zr -9.87 5.80 8.57", "Zr -7.45 3.26 8.71", "O -6.25 1.43 8.71", "Zr -7.57 -0.15 8.84", "O -2.21 1.62 9.24", "O -8.71 1.64 9.38", "O -5.33 6.25 10.01", "O -4.06 -4.33 10.31", "C -4.74 -3.59 11.32", "C -4.13 -3.85 12.69", "C -2.81 -3.14 12.93", "F -2.90 -1.79 12.66", "F -1.79 -3.64 12.13", "C -2.39 -3.31 14.42", "F -2.62 -4.62 14.75", "F -3.24 -2.53 15.16", "C -0.93 -2.98 14.85", "F -0.09 -3.93 14.34", "F -0.57 -1.77 14.33", "C -0.80 -2.92 16.43", "F -1.31 -1.72 16.83", "F -1.56 -3.92 16.97", "C 0.65 -3.07 16.98", "F 1.12 -4.30 16.66", "F 1.43 -2.12 16.37", "C 0.75 -2.90 18.55", "F 0.30 -1.65 18.88", "F -0.07 -3.82 19.13", "C 2.18 -3.08 19.15", "F 3.01 -2.15 18.59", "F 2.64 -4.33 18.85", "C 2.27 -2.92 20.70", "F 3.57 -3.03 21.06", "F 1.81 -1.71 21.10", "F 1.56 -3.88 21.33", "H -4.75 -2.51 11.11", "H -5.80 -3.92 11.36", "H -3.97 -4.93 12.82", "H -4.82 -3.52 13.47", "O -4.58 2.04 10.70", "C -3.70 2.71 11.60", "C -2.97 1.73 12.53", "C -2.17 2.51 13.56", "F -3.00 3.37 14.24", "F -1.22 3.30 12.91", "C -1.41 1.63 14.60", "F -0.54 0.85 13.88", "F -2.31 0.81 15.22", "C -0.59 2.41 15.69", "F 0.45 3.03 15.04", "F -1.39 3.34 16.27", "C 0.00 1.53 16.85", "F -1.04 1.06 17.60", "F 0.67 0.47 16.31", "C 0.98 2.31 17.82", "F 2.02 2.80 17.09", "F 0.28 3.35 18.35", "C 1.57 1.47 19.00", "F 0.55 0.97 19.75", "F 2.29 0.44 18.47", "C 2.53 2.27 19.95", "F 1.84 3.32 20.50", "F 3.59 2.75 19.24", "C 3.12 1.46 21.15", "F 3.94 2.28 21.85", "F 2.14 1.02 21.97", "F 3.84 0.40 20.71", "H -2.95 3.31 11.05", "H -4.28 3.43 12.20", "H -2.28 1.10 11.94", "H -3.70 1.09 13.05", "O -6.82 3.27 10.95", "C -7.85 3.03 11.93", "C -7.55 3.74 13.26", "C -6.86 2.84 14.26", "F -5.82 2.17 13.65", "F -7.75 1.89 14.72", "C -6.31 3.60 15.51", "F -7.38 4.25 16.08", "F -5.42 4.54 15.06", "C -5.64 2.74 16.63", "F -6.63 2.04 17.26", "F -4.77 1.86 16.05", "C -4.86 3.59 17.69", "F -3.76 4.12 17.08", "F -5.66 4.60 18.13", "C -4.39 2.76 18.94", "F -5.49 2.39 19.66", "F -3.74 1.64 18.49", "C -3.42 3.53 19.90", "F -2.31 3.92 19.20", "F -4.07 4.64 20.36", "C -2.91 2.71 21.14", "F -2.20 1.64 20.69", "F -3.98 2.27 21.87", "C -1.98 3.51 22.12", "F -1.58 2.66 23.09", "F -0.89 3.98 21.48", "F -2.64 4.54 22.69", "H -8.78 3.44 11.51", "H -8.00 1.95 12.08", "H -8.49 4.08 13.73", "H -6.93 4.63 13.07", "H -5.65 5.47 10.51", "H -5.98 2.65 11.00", "H -5.38 -0.30 10.45"]}, "run_times": ["rev-vdW-DF2 relaxation of a molecule in VASP, with the learned potential PET-MAD-S choosing the steps, 2 runs (33 atoms): 599 to 876 s each on 32 vCPUs (AMD EPYC).", "single points of a molecule in VASP, in rev-vdW-DF2, optB88-vdW, BEEF-vdW (33 atoms): 692 s on 32 vCPUs (AMD EPYC).", "single points of a molecule in VASP, in r²SCAN+rVV10 (33 atoms): 335 s on 32 vCPUs (AMD EPYC).", "search over packings with the learned potential PET-MAD-S and D3, 6 runs (99 to 171 atoms): 720 to 2,399 s each on 32 vCPUs (AMD EPYC, Intel Xeon).", "rev-vdW-DF2 relaxation in VASP, with the learned potential PET-MAD-S choosing the steps, 9 runs (69 to 171 atoms): 697 to 2,304 s each on 32 vCPUs (AMD EPYC, Intel Xeon).", "single points in VASP, in rev-vdW-DF2, optB88-vdW, BEEF-vdW, 3 runs (69 to 171 atoms): 750 to 2,164 s each on 32 vCPUs (AMD EPYC).", "single points in VASP, in r²SCAN+rVV10, 4 runs (36 to 171 atoms): 742 to 4,163 s each on 32 vCPUs (AMD EPYC, Intel Xeon).", "single points in VASP, in rev-vdW-DF2, with spin, 2 runs (69 to 171 atoms): 598 to 2,120 s each on 32 vCPUs (AMD EPYC).", "search over packings with the learned potential PET-MAD-S and D3, 6 runs (45 to 69 atoms): 154 to 482 s each on 16 vCPUs (AMD EPYC, Intel Xeon).", "rev-vdW-DF2 relaxation in VASP, with the learned potential PET-MAD-S choosing the steps, 2 runs (36 atoms): 517 to 769 s each on 16 vCPUs (Intel Xeon).", "single points in VASP, in rev-vdW-DF2, optB88-vdW, BEEF-vdW (36 atoms): 1,138 s on 16 vCPUs (AMD EPYC)."]}